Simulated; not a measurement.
{"series": "On oxides, NbF₅ hands one F to a metal atom, while the rest of it bonds to an O atom", "what_changes": "the surface", "about": "These values are gathered from the members' own records, and the series may have further members that aren't given here. A pair of members is compared in the methods that have both. The methods disagree on it if two put it in opposite orders, each by more than any stated margin, and it's otherwise too close to tell if one is within that margin. Signs are counted likewise. A percentage is null where the mean size is within the margin. Agreement between methods doesn't show that they're right.", "quantities": [{"quantity": "the barrier from the lowest earlier minimum on the surface to the saddle, in eV", "methods_and_checks": ["A model of a step in thermal atomic layer etching. Materials and reagents are varied systematically, so this pair needn't be a known or workable etch. A star marks what is bound to the surface. Each gas is the one written molecule, though some would condense or form dimers, as those of Al and Ga do strongly. Plane-wave PAW DFT on slabs in the DFT code, with no zero-point terms. A learned potential proposed the structures, r²SCAN+rVV10 converged them, and any other method is a single point on those. This sort of step hasn't been checked against measurements on surfaces. RPBE has no dispersion term, so can put a state that dispersion binds, as it does a large adsorbed molecule, far too high. The methods' agreement is therefore also counted without it. A search with twice the effort and another seed led DFT to a highest saddle or a product over 0.1 eV lower in 8 of 28 repeated cases (by up to 1.19 eV), and to another sort of outcome in 3. On bare oxides alone, it found a lower one in 4 of 7. Products in which the halogen has also taken the site of one of the surface's O weren't sought, so the series leave out the few that turned up. "], "members": [{"member": "amorphous SiO₂ with 1.4 free OH per nm²", "note": "O* + NbF₅ → O–NbF₄* + F*. Nb goes to a bridging O of the same Si atom. A learned potential found a saddle 0.6 eV lower, which doesn't lead to the named product. The reacting Si is in a strained three-membered ring, so it's probably more reactive than most of a silica surface. It's on the prepared surface, which can rebuild to a lower form. Its own record lists a doubt.", "r²SCAN+rVV10": 1.14, "HSE06-D3(BJ)": 1.15, "rev-vdW-DF2": 1.11, "RPBE": 0.94, "ωB97M-V": 1.24}, {"member": "bare CuO(111)", "note": "O* + NbF₅ → O–NbF₄* + F*. Nb goes to a bridging O of the same Cu atom. The Nb–O bond is already made at the path's start, and its forming may have a barrier. RPBE and rev-vdW-DF2 are less sure here. Its own record lists a doubt.", "r²SCAN+rVV10": 0.49, "HSE06-D3(BJ)": 0.39, "rev-vdW-DF2": 0.66, "RPBE": 0.76}, {"member": "bare Cu₂O(111)", "note": "O* + NbF₅ → O–NbF₄* + F*. Nb goes to a bridging O that isn't bonded to that Cu atom. The Nb–O bond is already made at the path's start, and its forming may have a barrier. DFT also followed a path whose top lies 0.18 eV lower. Its own record lists a doubt.", "r²SCAN+rVV10": 0.82, "HSE06-D3(BJ)": 1.21, "rev-vdW-DF2": 0.77, "RPBE": 0.5}, {"member": "bare MgO(100)", "note": "O* + NbF₅ → O–NbF₄* + F*. Nb goes to a bridging O of the same Mg atom. A learned potential found a saddle 1.1 eV lower, which doesn't lead to the named product. The Nb–O bond is already made at the path's start, and its forming may have a barrier. Its path's highest saddle is another motion's."}, {"member": "bare NiO(100)", "note": "O* + NbF₅ → O–NbF₄* + F*. Nb goes to a bridging O that isn't bonded to that Ni atom. The Nb–O bond is already made at the path's start, and its forming may have a barrier. DFT also followed a path whose top lies 1.04 eV lower. Its path's highest saddle is another motion's."}, {"member": "bare amorphous Al₂O₃", "note": "O* + NbF₅ → O–NbF₄* + F*. Nb goes to a bridging O of the same Al atom. The Nb–O bond is already made at the path's start, and its forming may have a barrier. Its own record lists a doubt.", "r²SCAN+rVV10": 0.5, "HSE06-D3(BJ)": 0.4, "rev-vdW-DF2": 0.41, "RPBE": 0.31, "ωB97M-V": 0.45}, {"member": "bare amorphous HfO₂", "note": "O* + NbF₅ → O–NbF₄* + F*. Nb goes to a bridging O that isn't bonded to that Hf atom. The Nb–O bond is already made at the path's start, and its forming may have a barrier. Its own record lists a doubt. DFT also found a path with no barrier, whose end or products lie higher.", "r²SCAN+rVV10": 0.25, "HSE06-D3(BJ)": 0.33, "rev-vdW-DF2": 0.3, "RPBE": 0.61, "ωB97M-V": 0.16}, {"member": "bare anatase TiO₂(101)", "note": "O* + NbF₅ → O–NbF₄* + F*. Nb goes to a bridging O of the same Ti atom. The Nb–O bond is already made at the path's start, and its forming may have a barrier. No path was converged up to one of its minima, so a higher saddle may lie there. Its own record lists a doubt.", "r²SCAN+rVV10": 0.43, "HSE06-D3(BJ)": 0.37, "rev-vdW-DF2": 0.45, "RPBE": 0.39, "ωB97M-V": 0.47}, {"member": "bare bixbyite In₂O₃(111)", "note": "No reliable value was found."}, {"member": "bare monoclinic HfO₂(-111)", "note": "O* + NbF₅ → O–NbF₄* + F*. Nb goes to a bridging O of the same Hf atom. The Nb–O bond is already made at the path's start, and its forming may have a barrier.", "r²SCAN+rVV10": 0.45, "HSE06-D3(BJ)": 0.46, "rev-vdW-DF2": 0.45, "RPBE": 0.45, "ωB97M-V": 0.49}, {"member": "bare monoclinic WO₃(001)", "note": "O* + NbF₅ → O–NbF₄* + F*. Nb goes to a terminal O that isn't bonded to that W atom. No saddle was found on its path, and the barrier is unknown."}, {"member": "bare monoclinic ZrO₂(-111)", "note": "O* + NbF₅ → O–NbF₄* + F*. Nb goes to a bridging O of the same Zr atom. The Nb–O bond is already made at the path's start, and its forming may have a barrier.", "r²SCAN+rVV10": 0.44, "HSE06-D3(BJ)": 0.42, "rev-vdW-DF2": 0.42, "RPBE": 0.4, "ωB97M-V": 0.45}, {"member": "bare rutile SnO₂(110)", "note": "O* + NbF₅ → O–NbF₄* + F*. Nb goes to a bridging O of the same Sn atom. The ligand lands beside the reacting atom. Its path's highest saddle is another motion's."}, {"member": "bare rutile TiO₂(110)", "note": "O* + NbF₅ → O–NbF₄* + F*. Nb goes to a bridging O that isn't bonded to that Ti atom. The Nb–O bond is already made at the path's start, and its forming may have a barrier. Its own record lists a doubt.", "r²SCAN+rVV10": 0.04, "HSE06-D3(BJ)": 0.01, "rev-vdW-DF2": 0.0, "RPBE": -0.06, "ωB97M-V": 0.01}, {"member": "bare wurtzite ZnO(10-10)", "note": "O* + NbF₅ → O–NbF₄* + F*. Nb goes to a bridging O of the same Zn atom. The Nb–O bond is already made at the path's start, and its forming may have a barrier.", "r²SCAN+rVV10": 0.59, "HSE06-D3(BJ)": 0.55, "rev-vdW-DF2": 0.54, "RPBE": 0.43, "ωB97M-V": 0.6}, {"member": "bare α-Al₂O₃(0001)", "note": "O* + NbF₅ → O–NbF₄* + F*. Nb goes to a bridging O of the same Al atom. The Nb–O bond is already made at the path's start, and its forming may have a barrier.", "r²SCAN+rVV10": 0.13, "HSE06-D3(BJ)": 0.1, "rev-vdW-DF2": 0.08, "RPBE": -0.03, "ωB97M-V": 0.11}, {"member": "bare α-MoO₃(010)", "note": "O* + NbF₅ → O–NbF₄* + F*. Nb goes to a terminal O of the same Mo atom. The Nb–O bond is already made at the path's start, and its forming may have a barrier. HSE06-D3(BJ) is less sure here. Its own record lists a doubt.", "r²SCAN+rVV10": 0.94, "HSE06-D3(BJ)": 1.19, "rev-vdW-DF2": 1.04, "RPBE": 1.45, "ωB97M-V": 1.19}, {"member": "bare β-Ga₂O₃(010)", "note": "O* + NbF₅ → O–NbF₄* + F*. Nb goes to a bridging O of the same Ga atom. The Nb–O bond is already made at the path's start, and its forming may have a barrier. It's on the prepared surface, which can rebuild to a lower form. Its path's highest saddle is another motion's."}], "agreement": {"margin": 0.03, "all methods but RPBE": {"on_each_member's_sign": {"agree": 11, "disagree": 0, "too_close_to_tell": 1}, "on_each_pair's_order": {"agree": 52, "disagree": 6, "too_close_to_tell": 8}}, "all methods": {"on_each_member's_sign": {"agree": 10, "disagree": 1, "too_close_to_tell": 1}, "on_each_pair's_order": {"agree": 42, "disagree": 14, "too_close_to_tell": 10}}, "HSE06-D3(BJ) against r²SCAN+rVV10": {"on_each_member's_sign": {"agree": 11, "disagree": 0, "too_close_to_tell": 1}, "on_each_pair's_order": {"agree": 53, "disagree": 4, "too_close_to_tell": 9}, "mean_difference": 0.03, "mean_absolute_difference_as_percent_of_the_mean_size": 18.0, "mean_absolute_difference_in_changes_between_members_as_percent_of_their_mean_size": 40.6}, "rev-vdW-DF2 against r²SCAN+rVV10": {"on_each_member's_sign": {"agree": 11, "disagree": 0, "too_close_to_tell": 1}, "on_each_pair's_order": {"agree": 58, "disagree": 3, "too_close_to_tell": 5}, "mean_difference": 0.000833, "mean_absolute_difference_as_percent_of_the_mean_size": 10.8, "mean_absolute_difference_in_changes_between_members_as_percent_of_their_mean_size": 22.1}, "ωB97M-V against r²SCAN+rVV10": {"on_each_member's_sign": {"agree": 9, "disagree": 0, "too_close_to_tell": 1}, "on_each_pair's_order": {"agree": 39, "disagree": 1, "too_close_to_tell": 5}, "mean_difference": 0.026, "mean_absolute_difference_as_percent_of_the_mean_size": 13.0, "mean_absolute_difference_in_changes_between_members_as_percent_of_their_mean_size": 26.5}, "RPBE against r²SCAN+rVV10": {"on_each_member's_sign": {"agree": 10, "disagree": 1, "too_close_to_tell": 1}, "on_each_pair's_order": {"agree": 47, "disagree": 12, "too_close_to_tell": 7}, "mean_difference": -0.00583, "mean_absolute_difference_as_percent_of_the_mean_size": 37.8, "mean_absolute_difference_in_changes_between_members_as_percent_of_their_mean_size": 76.3}}}, {"quantity": "the largest rise on the whole way from the reactants to the products, any desorption included, in eV", "methods_and_checks": ["A model of a step in thermal atomic layer etching. Materials and reagents are varied systematically, so this pair needn't be a known or workable etch. A star marks what is bound to the surface. Each gas is the one written molecule, though some would condense or form dimers, as those of Al and Ga do strongly. Plane-wave PAW DFT on slabs in the DFT code, with no zero-point terms. A learned potential proposed the structures, r²SCAN+rVV10 converged them, and any other method is a single point on those. This sort of step hasn't been checked against measurements on surfaces. RPBE has no dispersion term, so can put a state that dispersion binds, as it does a large adsorbed molecule, far too high. The methods' agreement is therefore also counted without it. A search with twice the effort and another seed led DFT to a highest saddle or a product over 0.1 eV lower in 8 of 28 repeated cases (by up to 1.19 eV), and to another sort of outcome in 3. On bare oxides alone, it found a lower one in 4 of 7. Products in which the halogen has also taken the site of one of the surface's O weren't sought, so the series leave out the few that turned up. "], "members": [{"member": "amorphous SiO₂ with 1.4 free OH per nm²", "note": "O* + NbF₅ → O–NbF₄* + F*. Nb goes to a bridging O of the same Si atom. A learned potential found a saddle 0.6 eV lower, which doesn't lead to the named product. The reacting Si is in a strained three-membered ring, so it's probably more reactive than most of a silica surface. It's on the prepared surface, which can rebuild to a lower form. Its own record lists a doubt.", "r²SCAN+rVV10": 1.14, "HSE06-D3(BJ)": 1.15, "rev-vdW-DF2": 1.11, "RPBE": 1.35, "ωB97M-V": 1.24}, {"member": "bare CuO(111)", "note": "O* + NbF₅ → O–NbF₄* + F*. Nb goes to a bridging O of the same Cu atom. The Nb–O bond is already made at the path's start, and its forming may have a barrier. RPBE and rev-vdW-DF2 are less sure here. Its own record lists a doubt.", "r²SCAN+rVV10": 0.49, "HSE06-D3(BJ)": 0.39, "rev-vdW-DF2": 0.66, "RPBE": 0.76}, {"member": "bare Cu₂O(111)", "note": "O* + NbF₅ → O–NbF₄* + F*. Nb goes to a bridging O that isn't bonded to that Cu atom. The Nb–O bond is already made at the path's start, and its forming may have a barrier. DFT also followed a path whose top lies 0.18 eV lower. Its own record lists a doubt.", "r²SCAN+rVV10": 0.82, "HSE06-D3(BJ)": 1.21, "rev-vdW-DF2": 0.77, "RPBE": 0.5}, {"member": "bare MgO(100)", "note": "O* + NbF₅ → O–NbF₄* + F*. Nb goes to a bridging O of the same Mg atom. A learned potential found a saddle 1.1 eV lower, which doesn't lead to the named product. The Nb–O bond is already made at the path's start, and its forming may have a barrier. Its path's highest saddle is another motion's."}, {"member": "bare NiO(100)", "note": "O* + NbF₅ → O–NbF₄* + F*. Nb goes to a bridging O that isn't bonded to that Ni atom. The Nb–O bond is already made at the path's start, and its forming may have a barrier. DFT also followed a path whose top lies 1.04 eV lower. Its path's highest saddle is another motion's."}, {"member": "bare amorphous Al₂O₃", "note": "O* + NbF₅ → O–NbF₄* + F*. Nb goes to a bridging O of the same Al atom. The Nb–O bond is already made at the path's start, and its forming may have a barrier. Its own record lists a doubt.", "r²SCAN+rVV10": 0.5, "HSE06-D3(BJ)": 0.4, "rev-vdW-DF2": 0.41, "RPBE": 0.41, "ωB97M-V": 0.45}, {"member": "bare amorphous HfO₂", "note": "O* + NbF₅ → O–NbF₄* + F*. Nb goes to a bridging O that isn't bonded to that Hf atom. The Nb–O bond is already made at the path's start, and its forming may have a barrier. Its own record lists a doubt. DFT also found a path with no barrier, whose end or products lie higher.", "r²SCAN+rVV10": 0.25, "HSE06-D3(BJ)": 0.33, "rev-vdW-DF2": 0.3, "RPBE": 0.61, "ωB97M-V": 0.16}, {"member": "bare anatase TiO₂(101)", "note": "O* + NbF₅ → O–NbF₄* + F*. Nb goes to a bridging O of the same Ti atom. The Nb–O bond is already made at the path's start, and its forming may have a barrier. No path was converged up to one of its minima, so a higher saddle may lie there. Its own record lists a doubt.", "r²SCAN+rVV10": 0.43, "HSE06-D3(BJ)": 0.37, "rev-vdW-DF2": 0.45, "RPBE": 0.39, "ωB97M-V": 0.47}, {"member": "bare bixbyite In₂O₃(111)", "note": "No reliable value was found."}, {"member": "bare monoclinic HfO₂(-111)", "note": "O* + NbF₅ → O–NbF₄* + F*. Nb goes to a bridging O of the same Hf atom. The Nb–O bond is already made at the path's start, and its forming may have a barrier.", "r²SCAN+rVV10": 0.45, "HSE06-D3(BJ)": 0.46, "rev-vdW-DF2": 0.45, "RPBE": 0.45, "ωB97M-V": 0.49}, {"member": "bare monoclinic WO₃(001)", "note": "O* + NbF₅ → O–NbF₄* + F*. Nb goes to a terminal O that isn't bonded to that W atom. No saddle was found on its path, and the barrier is unknown."}, {"member": "bare monoclinic ZrO₂(-111)", "note": "O* + NbF₅ → O–NbF₄* + F*. Nb goes to a bridging O of the same Zr atom. The Nb–O bond is already made at the path's start, and its forming may have a barrier.", "r²SCAN+rVV10": 0.44, "HSE06-D3(BJ)": 0.42, "rev-vdW-DF2": 0.42, "RPBE": 0.4, "ωB97M-V": 0.45}, {"member": "bare rutile SnO₂(110)", "note": "O* + NbF₅ → O–NbF₄* + F*. Nb goes to a bridging O of the same Sn atom. The ligand lands beside the reacting atom. Its path's highest saddle is another motion's."}, {"member": "bare rutile TiO₂(110)", "note": "O* + NbF₅ → O–NbF₄* + F*. Nb goes to a bridging O that isn't bonded to that Ti atom. The Nb–O bond is already made at the path's start, and its forming may have a barrier. Its own record lists a doubt.", "r²SCAN+rVV10": 0.04, "HSE06-D3(BJ)": 0.01, "rev-vdW-DF2": 0.0, "RPBE": 0.04, "ωB97M-V": 0.01}, {"member": "bare wurtzite ZnO(10-10)", "note": "O* + NbF₅ → O–NbF₄* + F*. Nb goes to a bridging O of the same Zn atom. The Nb–O bond is already made at the path's start, and its forming may have a barrier.", "r²SCAN+rVV10": 0.59, "HSE06-D3(BJ)": 0.55, "rev-vdW-DF2": 0.54, "RPBE": 0.43, "ωB97M-V": 0.6}, {"member": "bare α-Al₂O₃(0001)", "note": "O* + NbF₅ → O–NbF₄* + F*. Nb goes to a bridging O of the same Al atom. The Nb–O bond is already made at the path's start, and its forming may have a barrier.", "r²SCAN+rVV10": 0.13, "HSE06-D3(BJ)": 0.1, "rev-vdW-DF2": 0.08, "RPBE": 0.0, "ωB97M-V": 0.11}, {"member": "bare α-MoO₃(010)", "note": "O* + NbF₅ → O–NbF₄* + F*. Nb goes to a terminal O of the same Mo atom. The Nb–O bond is already made at the path's start, and its forming may have a barrier. HSE06-D3(BJ) is less sure here. Its own record lists a doubt.", "r²SCAN+rVV10": 0.94, "HSE06-D3(BJ)": 1.19, "rev-vdW-DF2": 1.04, "RPBE": 1.71, "ωB97M-V": 1.19}, {"member": "bare β-Ga₂O₃(010)", "note": "O* + NbF₅ → O–NbF₄* + F*. Nb goes to a bridging O of the same Ga atom. The Nb–O bond is already made at the path's start, and its forming may have a barrier. It's on the prepared surface, which can rebuild to a lower form. Its path's highest saddle is another motion's."}], "agreement": {"margin": 0.03, "all methods but RPBE": {"on_each_member's_sign": {"agree": 11, "disagree": 0, "too_close_to_tell": 1}, "on_each_pair's_order": {"agree": 52, "disagree": 6, "too_close_to_tell": 8}}, "all methods": {"on_each_member's_sign": {"agree": 10, "disagree": 0, "too_close_to_tell": 2}, "on_each_pair's_order": {"agree": 41, "disagree": 14, "too_close_to_tell": 11}}, "HSE06-D3(BJ) against r²SCAN+rVV10": {"on_each_member's_sign": {"agree": 11, "disagree": 0, "too_close_to_tell": 1}, "on_each_pair's_order": {"agree": 53, "disagree": 4, "too_close_to_tell": 9}, "mean_difference": 0.03, "mean_absolute_difference_as_percent_of_the_mean_size": 18.0, "mean_absolute_difference_in_changes_between_members_as_percent_of_their_mean_size": 40.6}, "rev-vdW-DF2 against r²SCAN+rVV10": {"on_each_member's_sign": {"agree": 11, "disagree": 0, "too_close_to_tell": 1}, "on_each_pair's_order": {"agree": 58, "disagree": 3, "too_close_to_tell": 5}, "mean_difference": 0.000833, "mean_absolute_difference_as_percent_of_the_mean_size": 10.8, "mean_absolute_difference_in_changes_between_members_as_percent_of_their_mean_size": 22.1}, "ωB97M-V against r²SCAN+rVV10": {"on_each_member's_sign": {"agree": 9, "disagree": 0, "too_close_to_tell": 1}, "on_each_pair's_order": {"agree": 39, "disagree": 1, "too_close_to_tell": 5}, "mean_difference": 0.026, "mean_absolute_difference_as_percent_of_the_mean_size": 13.0, "mean_absolute_difference_in_changes_between_members_as_percent_of_their_mean_size": 26.5}, "RPBE against r²SCAN+rVV10": {"on_each_member's_sign": {"agree": 11, "disagree": 0, "too_close_to_tell": 1}, "on_each_pair's_order": {"agree": 46, "disagree": 11, "too_close_to_tell": 9}, "mean_difference": 0.0692, "mean_absolute_difference_as_percent_of_the_mean_size": 38.4, "mean_absolute_difference_in_changes_between_members_as_percent_of_their_mean_size": 86.6}}}, {"quantity": "the saddle's energy from the gas, in eV", "methods_and_checks": ["A model of a step in thermal atomic layer etching. Materials and reagents are varied systematically, so this pair needn't be a known or workable etch. A star marks what is bound to the surface. Each gas is the one written molecule, though some would condense or form dimers, as those of Al and Ga do strongly. Plane-wave PAW DFT on slabs in the DFT code, with no zero-point terms. A learned potential proposed the structures, r²SCAN+rVV10 converged them, and any other method is a single point on those. This sort of step hasn't been checked against measurements on surfaces. RPBE has no dispersion term, so can put a state that dispersion binds, as it does a large adsorbed molecule, far too high. The methods' agreement is therefore also counted without it. A search with twice the effort and another seed led DFT to a highest saddle or a product over 0.1 eV lower in 8 of 28 repeated cases (by up to 1.19 eV), and to another sort of outcome in 3. On bare oxides alone, it found a lower one in 4 of 7. Products in which the halogen has also taken the site of one of the surface's O weren't sought, so the series leave out the few that turned up. "], "members": [{"member": "amorphous SiO₂ with 1.4 free OH per nm²", "note": "O* + NbF₅ → O–NbF₄* + F*. Nb goes to a bridging O of the same Si atom. A learned potential found a saddle 0.6 eV lower, which doesn't lead to the named product. The reacting Si is in a strained three-membered ring, so it's probably more reactive than most of a silica surface. It's on the prepared surface, which can rebuild to a lower form. Its own record lists a doubt.", "r²SCAN+rVV10": -0.09, "HSE06-D3(BJ)": 0.12, "rev-vdW-DF2": 0.26, "RPBE": 1.35, "ωB97M-V": 0.02}, {"member": "bare CuO(111)", "note": "O* + NbF₅ → O–NbF₄* + F*. Nb goes to a bridging O of the same Cu atom. The Nb–O bond is already made at the path's start, and its forming may have a barrier. RPBE and rev-vdW-DF2 are less sure here. Its own record lists a doubt.", "r²SCAN+rVV10": -1.93, "HSE06-D3(BJ)": -2.13, "rev-vdW-DF2": -0.75, "RPBE": 0.17}, {"member": "bare Cu₂O(111)", "note": "O* + NbF₅ → O–NbF₄* + F*. Nb goes to a bridging O that isn't bonded to that Cu atom. The Nb–O bond is already made at the path's start, and its forming may have a barrier. DFT also followed a path whose top lies 0.18 eV lower. Its own record lists a doubt.", "r²SCAN+rVV10": -1.15, "HSE06-D3(BJ)": -0.82, "rev-vdW-DF2": -0.7, "RPBE": 0.07}, {"member": "bare MgO(100)", "note": "O* + NbF₅ → O–NbF₄* + F*. Nb goes to a bridging O of the same Mg atom. A learned potential found a saddle 1.1 eV lower, which doesn't lead to the named product. The Nb–O bond is already made at the path's start, and its forming may have a barrier. Its path's highest saddle is another motion's."}, {"member": "bare NiO(100)", "note": "O* + NbF₅ → O–NbF₄* + F*. Nb goes to a bridging O that isn't bonded to that Ni atom. The Nb–O bond is already made at the path's start, and its forming may have a barrier. DFT also followed a path whose top lies 1.04 eV lower. Its path's highest saddle is another motion's."}, {"member": "bare amorphous Al₂O₃", "note": "O* + NbF₅ → O–NbF₄* + F*. Nb goes to a bridging O of the same Al atom. The Nb–O bond is already made at the path's start, and its forming may have a barrier. Its own record lists a doubt.", "r²SCAN+rVV10": -2.64, "HSE06-D3(BJ)": -2.64, "rev-vdW-DF2": -2.27, "RPBE": -1.41, "ωB97M-V": -2.59}, {"member": "bare amorphous HfO₂", "note": "O* + NbF₅ → O–NbF₄* + F*. Nb goes to a bridging O that isn't bonded to that Hf atom. The Nb–O bond is already made at the path's start, and its forming may have a barrier. Its own record lists a doubt. DFT also found a path with no barrier, whose end or products lie higher.", "r²SCAN+rVV10": -3.33, "HSE06-D3(BJ)": -3.19, "rev-vdW-DF2": -2.69, "RPBE": -1.06, "ωB97M-V": -3.45}, {"member": "bare anatase TiO₂(101)", "note": "O* + NbF₅ → O–NbF₄* + F*. Nb goes to a bridging O of the same Ti atom. The Nb–O bond is already made at the path's start, and its forming may have a barrier. No path was converged up to one of its minima, so a higher saddle may lie there. Its own record lists a doubt.", "r²SCAN+rVV10": -1.69, "HSE06-D3(BJ)": -1.66, "rev-vdW-DF2": -1.26, "RPBE": -0.21, "ωB97M-V": -1.65}, {"member": "bare bixbyite In₂O₃(111)", "note": "No reliable value was found."}, {"member": "bare monoclinic HfO₂(-111)", "note": "O* + NbF₅ → O–NbF₄* + F*. Nb goes to a bridging O of the same Hf atom. The Nb–O bond is already made at the path's start, and its forming may have a barrier.", "r²SCAN+rVV10": -3.05, "HSE06-D3(BJ)": -3.04, "rev-vdW-DF2": -2.5, "RPBE": -1.27, "ωB97M-V": -3.09}, {"member": "bare monoclinic WO₃(001)", "note": "O* + NbF₅ → O–NbF₄* + F*. Nb goes to a terminal O that isn't bonded to that W atom. No saddle was found on its path, and the barrier is unknown."}, {"member": "bare monoclinic ZrO₂(-111)", "note": "O* + NbF₅ → O–NbF₄* + F*. Nb goes to a bridging O of the same Zr atom. The Nb–O bond is already made at the path's start, and its forming may have a barrier.", "r²SCAN+rVV10": -2.95, "HSE06-D3(BJ)": -3.03, "rev-vdW-DF2": -2.47, "RPBE": -1.28, "ωB97M-V": -3.05}, {"member": "bare rutile SnO₂(110)", "note": "O* + NbF₅ → O–NbF₄* + F*. Nb goes to a bridging O of the same Sn atom. The ligand lands beside the reacting atom. Its path's highest saddle is another motion's."}, {"member": "bare rutile TiO₂(110)", "note": "O* + NbF₅ → O–NbF₄* + F*. Nb goes to a bridging O that isn't bonded to that Ti atom. The Nb–O bond is already made at the path's start, and its forming may have a barrier. Its own record lists a doubt.", "r²SCAN+rVV10": -2.04, "HSE06-D3(BJ)": -1.96, "rev-vdW-DF2": -1.54, "RPBE": -0.02, "ωB97M-V": -2.04}, {"member": "bare wurtzite ZnO(10-10)", "note": "O* + NbF₅ → O–NbF₄* + F*. Nb goes to a bridging O of the same Zn atom. The Nb–O bond is already made at the path's start, and its forming may have a barrier.", "r²SCAN+rVV10": -2.44, "HSE06-D3(BJ)": -2.3, "rev-vdW-DF2": -1.81, "RPBE": -0.65, "ωB97M-V": -2.46}, {"member": "bare α-Al₂O₃(0001)", "note": "O* + NbF₅ → O–NbF₄* + F*. Nb goes to a bridging O of the same Al atom. The Nb–O bond is already made at the path's start, and its forming may have a barrier.", "r²SCAN+rVV10": -4.44, "HSE06-D3(BJ)": -4.24, "rev-vdW-DF2": -3.91, "RPBE": -2.53, "ωB97M-V": -4.29}, {"member": "bare α-MoO₃(010)", "note": "O* + NbF₅ → O–NbF₄* + F*. Nb goes to a terminal O of the same Mo atom. The Nb–O bond is already made at the path's start, and its forming may have a barrier. HSE06-D3(BJ) is less sure here. Its own record lists a doubt.", "r²SCAN+rVV10": 0.22, "HSE06-D3(BJ)": 0.58, "rev-vdW-DF2": 0.55, "RPBE": 1.71, "ωB97M-V": 0.52}, {"member": "bare β-Ga₂O₃(010)", "note": "O* + NbF₅ → O–NbF₄* + F*. Nb goes to a bridging O of the same Ga atom. The Nb–O bond is already made at the path's start, and its forming may have a barrier. It's on the prepared surface, which can rebuild to a lower form. Its path's highest saddle is another motion's."}], "agreement": {"margin": 0.03, "all methods but RPBE": {"on_each_member's_sign": {"agree": 11, "disagree": 1}, "on_each_pair's_order": {"agree": 63, "disagree": 2, "too_close_to_tell": 1}}, "all methods": {"on_each_member's_sign": {"agree": 8, "disagree": 3, "too_close_to_tell": 1}, "on_each_pair's_order": {"agree": 56, "disagree": 9, "too_close_to_tell": 1}}, "HSE06-D3(BJ) against r²SCAN+rVV10": {"on_each_member's_sign": {"agree": 11, "disagree": 1}, "on_each_pair's_order": {"agree": 64, "disagree": 1, "too_close_to_tell": 1}, "mean_difference": 0.102, "mean_absolute_difference_as_percent_of_the_mean_size": 6.9, "mean_absolute_difference_in_changes_between_members_as_percent_of_their_mean_size": 12.3}, "rev-vdW-DF2 against r²SCAN+rVV10": {"on_each_member's_sign": {"agree": 11, "disagree": 1}, "on_each_pair's_order": {"agree": 64, "disagree": 1, "too_close_to_tell": 1}, "mean_difference": 0.537, "mean_absolute_difference_as_percent_of_the_mean_size": 24.8, "mean_absolute_difference_in_changes_between_members_as_percent_of_their_mean_size": 14.3}, "ωB97M-V against r²SCAN+rVV10": {"on_each_member's_sign": {"agree": 9, "disagree": 0, "too_close_to_tell": 1}, "on_each_pair's_order": {"agree": 45, "disagree": 0}, "mean_difference": 0.037, "mean_absolute_difference_as_percent_of_the_mean_size": 4.1, "mean_absolute_difference_in_changes_between_members_as_percent_of_their_mean_size": 8.8}, "RPBE against r²SCAN+rVV10": {"on_each_member's_sign": {"agree": 8, "disagree": 3, "too_close_to_tell": 1}, "on_each_pair's_order": {"agree": 57, "disagree": 8, "too_close_to_tell": 1}, "mean_difference": 1.7, "mean_absolute_difference_as_percent_of_the_mean_size": 78.6, "mean_absolute_difference_in_changes_between_members_as_percent_of_their_mean_size": 25.9}}}, {"quantity": "the adsorption energy, in eV", "methods_and_checks": ["A model of a step in thermal atomic layer etching. Materials and reagents are varied systematically, so this pair needn't be a known or workable etch. A star marks what is bound to the surface. Each gas is the one written molecule, though some would condense or form dimers, as those of Al and Ga do strongly. Plane-wave PAW DFT on slabs in the DFT code, with no zero-point terms. A learned potential proposed the structures, r²SCAN+rVV10 converged them, and any other method is a single point on those. This sort of step hasn't been checked against measurements on surfaces. RPBE has no dispersion term, so can put a state that dispersion binds, as it does a large adsorbed molecule, far too high. The methods' agreement is therefore also counted without it. A search with twice the effort and another seed led DFT to a highest saddle or a product over 0.1 eV lower in 8 of 28 repeated cases (by up to 1.19 eV), and to another sort of outcome in 3. On bare oxides alone, it found a lower one in 4 of 7. Products in which the halogen has also taken the site of one of the surface's O weren't sought, so the series leave out the few that turned up. "], "members": [{"member": "amorphous SiO₂ with 1.4 free OH per nm²", "note": "O* + NbF₅ → O–NbF₄* + F*. The gas is bound as an adduct, by its Nb to the surface's O. The reacting Si is in a strained three-membered ring, so it's probably more reactive than most of a silica surface. It's on the prepared surface, which can rebuild to a lower form. Its own record lists a doubt.", "r²SCAN+rVV10": -1.23, "HSE06-D3(BJ)": -1.03, "rev-vdW-DF2": -0.85, "RPBE": 0.41, "ωB97M-V": -1.22}, {"member": "bare CuO(111)", "note": "O* + NbF₅ → O–NbF₄* + F*. The gas is bound as an adduct, by its Nb to the surface's O. RPBE and rev-vdW-DF2 are less sure here. Its own record lists a doubt.", "r²SCAN+rVV10": -2.41, "HSE06-D3(BJ)": -2.52, "rev-vdW-DF2": -1.42, "RPBE": -0.59}, {"member": "bare Cu₂O(111)", "note": "O* + NbF₅ → O–NbF₄* + F*. The gas is bound as an adduct, by its Nb to the surface's O. Its own record lists a doubt.", "r²SCAN+rVV10": -1.97, "HSE06-D3(BJ)": -2.03, "rev-vdW-DF2": -1.47, "RPBE": -0.43}, {"member": "bare MgO(100)", "note": "O* + NbF₅ → O–NbF₄* + F*. The gas is bound as an adduct, by its Nb to the surface's O. Its own record lists a doubt.", "r²SCAN+rVV10": -3.21, "HSE06-D3(BJ)": -3.31, "rev-vdW-DF2": -2.68, "RPBE": -1.54, "ωB97M-V": -3.15}, {"member": "bare NiO(100)", "note": "O* + NbF₅ → O–NbF₄* + F*. The gas is bound as an adduct, by its Nb to the surface's O. HSE06-D3(BJ) is less sure here. Its own record lists a doubt.", "r²SCAN+rVV10": -2.73, "HSE06-D3(BJ)": -2.59, "rev-vdW-DF2": -1.99, "RPBE": -0.65}, {"member": "bare amorphous Al₂O₃", "note": "O* + NbF₅ → O–NbF₄* + F*. The gas is bound as an adduct, by its Nb to the surface's O. A ligand has all but passed to the surface. Its own record lists a doubt.", "r²SCAN+rVV10": -3.14, "HSE06-D3(BJ)": -3.04, "rev-vdW-DF2": -2.68, "RPBE": -1.72, "ωB97M-V": -3.04}, {"member": "bare amorphous HfO₂", "note": "O* + NbF₅ → O–NbF₄* + F*. The gas is bound as an adduct, by its Nb to the surface's O. A ligand has all but passed to the surface. Its own record lists a doubt.", "r²SCAN+rVV10": -3.59, "HSE06-D3(BJ)": -3.52, "rev-vdW-DF2": -2.98, "RPBE": -1.67, "ωB97M-V": -3.61}, {"member": "bare anatase TiO₂(101)", "note": "O* + NbF₅ → O–NbF₄* + F*. The gas is bound as an adduct, by its Nb to the surface's O. Its own record lists a doubt.", "r²SCAN+rVV10": -2.12, "HSE06-D3(BJ)": -2.04, "rev-vdW-DF2": -1.7, "RPBE": -0.6, "ωB97M-V": -2.13}, {"member": "bare bixbyite In₂O₃(111)", "note": "O* + NbF₅ → O–NbF₄* + F*. The gas is bound as an adduct, by its Nb to the surface's O. The ligand lands beside the reacting atom. Its own record lists a doubt.", "r²SCAN+rVV10": -2.75, "HSE06-D3(BJ)": -2.71, "rev-vdW-DF2": -2.1, "RPBE": -1.0, "ωB97M-V": -2.83}, {"member": "bare monoclinic HfO₂(-111)", "note": "O* + NbF₅ → O–NbF₄* + F*. The gas is bound as an adduct, by its Nb to the surface's O.", "r²SCAN+rVV10": -3.5, "HSE06-D3(BJ)": -3.5, "rev-vdW-DF2": -2.95, "RPBE": -1.73, "ωB97M-V": -3.58}, {"member": "bare monoclinic WO₃(001)", "note": "O* + NbF₅ → O–NbF₄* + F*. The gas is bound as an adduct, by its Nb to the surface's O. HSE06-D3(BJ) is less sure here. Its own record lists a doubt.", "r²SCAN+rVV10": -1.63, "HSE06-D3(BJ)": -1.25, "rev-vdW-DF2": -1.26, "RPBE": -0.13, "ωB97M-V": -1.56}, {"member": "bare monoclinic ZrO₂(-111)", "note": "O* + NbF₅ → O–NbF₄* + F*. The gas is bound as an adduct, by its Nb to the surface's O.", "r²SCAN+rVV10": -3.39, "HSE06-D3(BJ)": -3.45, "rev-vdW-DF2": -2.89, "RPBE": -1.68, "ωB97M-V": -3.5}, {"member": "bare rutile SnO₂(110)", "note": "O* + NbF₅ → O–NbF₄* + F*. The gas is bound as an adduct, by its Nb to the surface's O. A ligand has all but passed to the surface. The ligand lands beside the reacting atom. Its own record lists a doubt.", "r²SCAN+rVV10": -2.58, "HSE06-D3(BJ)": -2.35, "rev-vdW-DF2": -1.87, "RPBE": -0.5, "ωB97M-V": -2.63}, {"member": "bare rutile TiO₂(110)", "note": "O* + NbF₅ → O–NbF₄* + F*. The gas is bound as an adduct, by its Nb to the surface's O. Its own record lists a doubt.", "r²SCAN+rVV10": -2.08, "HSE06-D3(BJ)": -1.96, "rev-vdW-DF2": -1.54, "RPBE": 0.04, "ωB97M-V": -2.04}, {"member": "bare wurtzite ZnO(10-10)", "note": "O* + NbF₅ → O–NbF₄* + F*. The gas is bound as an adduct, by its Nb to the surface's O.", "r²SCAN+rVV10": -3.02, "HSE06-D3(BJ)": -2.85, "rev-vdW-DF2": -2.35, "RPBE": -1.08, "ωB97M-V": -3.07}, {"member": "bare α-Al₂O₃(0001)", "note": "O* + NbF₅ → O–NbF₄* + F*. The gas is bound as an adduct, by its Nb to the surface's O.", "r²SCAN+rVV10": -4.57, "HSE06-D3(BJ)": -4.34, "rev-vdW-DF2": -3.99, "RPBE": -2.5, "ωB97M-V": -4.4}, {"member": "bare α-MoO₃(010)", "note": "O* + NbF₅ → O–NbF₄* + F*. The gas is bound as an adduct, by its Nb to the surface's O. HSE06-D3(BJ) is less sure here. Its own record lists a doubt.", "r²SCAN+rVV10": -0.72, "HSE06-D3(BJ)": -0.61, "rev-vdW-DF2": -0.49, "RPBE": 0.26, "ωB97M-V": -0.67}, {"member": "bare β-Ga₂O₃(010)", "note": "O* + NbF₅ → O–NbF₄* + F*. The gas is bound as an adduct, by its Nb to the surface's O. A ligand has all but passed to the surface. It's on the prepared surface, which can rebuild to a lower form. Its own record lists a doubt.", "r²SCAN+rVV10": -3.67, "HSE06-D3(BJ)": -3.48, "rev-vdW-DF2": -2.87, "RPBE": -1.5, "ωB97M-V": -3.6}], "agreement": {"margin": 0.03, "all methods but RPBE": {"on_each_member's_sign": {"agree": 18, "disagree": 0}, "on_each_pair's_order": {"agree": 140, "disagree": 7, "too_close_to_tell": 6}}, "all methods": {"on_each_member's_sign": {"agree": 15, "disagree": 3}, "on_each_pair's_order": {"agree": 131, "disagree": 17, "too_close_to_tell": 5}}, "HSE06-D3(BJ) against r²SCAN+rVV10": {"on_each_member's_sign": {"agree": 18, "disagree": 0}, "on_each_pair's_order": {"agree": 145, "disagree": 3, "too_close_to_tell": 5}, "mean_difference": 0.0961, "mean_absolute_difference_as_percent_of_the_mean_size": 4.9, "mean_absolute_difference_in_changes_between_members_as_percent_of_their_mean_size": 13.6}, "rev-vdW-DF2 against r²SCAN+rVV10": {"on_each_member's_sign": {"agree": 18, "disagree": 0}, "on_each_pair's_order": {"agree": 144, "disagree": 5, "too_close_to_tell": 4}, "mean_difference": 0.568, "mean_absolute_difference_as_percent_of_the_mean_size": 21.2, "mean_absolute_difference_in_changes_between_members_as_percent_of_their_mean_size": 18.3}, "ωB97M-V against r²SCAN+rVV10": {"on_each_member's_sign": {"agree": 15, "disagree": 0}, "on_each_pair's_order": {"agree": 101, "disagree": 0, "too_close_to_tell": 4}, "mean_difference": 0.0113, "mean_absolute_difference_as_percent_of_the_mean_size": 2.4, "mean_absolute_difference_in_changes_between_members_as_percent_of_their_mean_size": 7.7}, "RPBE against r²SCAN+rVV10": {"on_each_member's_sign": {"agree": 15, "disagree": 3}, "on_each_pair's_order": {"agree": 135, "disagree": 14, "too_close_to_tell": 4}, "mean_difference": 1.76, "mean_absolute_difference_as_percent_of_the_mean_size": 65.6, "mean_absolute_difference_in_changes_between_members_as_percent_of_their_mean_size": 31.3}}}, {"quantity": "the reaction energy, in eV", "methods_and_checks": ["A model of a step in thermal atomic layer etching. Materials and reagents are varied systematically, so this pair needn't be a known or workable etch. A star marks what is bound to the surface. Each gas is the one written molecule, though some would condense or form dimers, as those of Al and Ga do strongly. Plane-wave PAW DFT on slabs in the DFT code, with no zero-point terms. A learned potential proposed the structures, r²SCAN+rVV10 converged them, and any other method is a single point on those. This sort of step hasn't been checked against measurements on surfaces. RPBE has no dispersion term, so can put a state that dispersion binds, as it does a large adsorbed molecule, far too high. The methods' agreement is therefore also counted without it. A search with twice the effort and another seed led DFT to a highest saddle or a product over 0.1 eV lower in 8 of 28 repeated cases (by up to 1.19 eV), and to another sort of outcome in 3. On bare oxides alone, it found a lower one in 4 of 7. Products in which the halogen has also taken the site of one of the surface's O weren't sought, so the series leave out the few that turned up. "], "members": [{"member": "amorphous SiO₂ with 1.4 free OH per nm²", "note": "O* + NbF₅ → O–NbF₄* + F*. The reacting Si is in a strained three-membered ring, so it's probably more reactive than most of a silica surface. It's on the prepared surface, which can rebuild to a lower form. It's to the lowest product that was found, and not the path's own. Its own record lists a doubt.", "r²SCAN+rVV10": -2.42, "HSE06-D3(BJ)": -2.36, "rev-vdW-DF2": -1.98, "RPBE": -1.14, "ωB97M-V": -2.35}, {"member": "bare CuO(111)", "note": "O* + NbF₅ → O–NbF₄* + F*. RPBE and rev-vdW-DF2 are less sure here. Its own record lists a doubt.", "r²SCAN+rVV10": -2.17, "HSE06-D3(BJ)": -2.38, "rev-vdW-DF2": -1.02, "RPBE": -0.14}, {"member": "bare Cu₂O(111)", "note": "O* + NbF₅ → O–NbF₄* + F*. In its product 4 of the slab's own bonds to O have also parted. RPBE is less sure here. It's to the lowest product that was found, and not the path's own. Its own record lists a doubt.", "r²SCAN+rVV10": -2.02, "HSE06-D3(BJ)": -1.19, "rev-vdW-DF2": -1.46, "RPBE": -0.59}, {"member": "bare MgO(100)", "note": "O* + NbF₅ → O–NbF₄* + F*. In its lowest product the halogen has also taken the site of an O, so its value isn't this step's alone."}, {"member": "bare NiO(100)", "note": "O* + NbF₅ → O–NbF₄* + F*. In its lowest product the halogen has also taken the site of an O, so its value isn't this step's alone."}, {"member": "bare amorphous Al₂O₃", "note": "O* + NbF₅ → O–NbF₄* + F*. It's to the lowest product that was found, and not the path's own. In that product the ligand is mainly on another metal atom than the reacting one. Its own record lists a doubt.", "r²SCAN+rVV10": -3.7, "HSE06-D3(BJ)": -3.62, "rev-vdW-DF2": -3.29, "RPBE": -2.35, "ωB97M-V": -3.62}, {"member": "bare amorphous HfO₂", "note": "O* + NbF₅ → O–NbF₄* + F*. Its own record lists a doubt.", "r²SCAN+rVV10": -3.46, "HSE06-D3(BJ)": -3.43, "rev-vdW-DF2": -2.89, "RPBE": -1.45, "ωB97M-V": -3.57}, {"member": "bare anatase TiO₂(101)", "note": "O* + NbF₅ → O–NbF₄* + F*. It's to the lowest product that was found, and not the path's own. Its own record lists a doubt. r²SCAN+rVV10 chose that product, and in RPBE the path's own is lower.", "r²SCAN+rVV10": -2.07, "HSE06-D3(BJ)": -2.02, "rev-vdW-DF2": -1.55, "ωB97M-V": -2.05}, {"member": "bare bixbyite In₂O₃(111)", "note": "O* + NbF₅ → O–NbF₄* + F*. It's to the lowest product that was found, and not the path's own. In that product the ligand is mainly on another metal atom than the reacting one. Its own record lists a doubt. r²SCAN+rVV10 chose that product, and in RPBE the path's own is lower.", "r²SCAN+rVV10": -2.24, "HSE06-D3(BJ)": -2.07, "rev-vdW-DF2": -1.52, "ωB97M-V": -2.21}, {"member": "bare monoclinic HfO₂(-111)", "note": "O* + NbF₅ → O–NbF₄* + F*. It's to the lowest product that was found, and not the path's own.", "r²SCAN+rVV10": -3.91, "HSE06-D3(BJ)": -3.8, "rev-vdW-DF2": -3.2, "RPBE": -1.66, "ωB97M-V": -3.95}, {"member": "bare monoclinic WO₃(001)", "note": "O* + NbF₅ → O–NbF₄* + F*. HSE06-D3(BJ) is less sure here. It's to the lowest product that was found, and not the path's own. Its own record lists a doubt.", "r²SCAN+rVV10": -1.12, "HSE06-D3(BJ)": -0.49, "rev-vdW-DF2": -0.54, "RPBE": 1.24, "ωB97M-V": -1.04}, {"member": "bare monoclinic ZrO₂(-111)", "note": "O* + NbF₅ → O–NbF₄* + F*. It's to the lowest product that was found, and not the path's own.", "r²SCAN+rVV10": -3.87, "HSE06-D3(BJ)": -3.87, "rev-vdW-DF2": -3.24, "RPBE": -1.7, "ωB97M-V": -3.99}, {"member": "bare rutile SnO₂(110)", "note": "O* + NbF₅ → O–NbF₄* + F*. The ligand lands beside the reacting atom. Its own record lists a doubt.", "r²SCAN+rVV10": -3.1, "HSE06-D3(BJ)": -2.91, "rev-vdW-DF2": -2.25, "RPBE": -0.73, "ωB97M-V": -3.13}, {"member": "bare rutile TiO₂(110)", "note": "O* + NbF₅ → O–NbF₄* + F*. It's to the lowest product that was found, and not the path's own. Its own record lists a doubt.", "r²SCAN+rVV10": -2.94, "HSE06-D3(BJ)": -2.89, "rev-vdW-DF2": -2.34, "RPBE": -0.64, "ωB97M-V": -2.93}, {"member": "bare wurtzite ZnO(10-10)", "note": "O* + NbF₅ → O–NbF₄* + F*.", "r²SCAN+rVV10": -2.69, "HSE06-D3(BJ)": -2.53, "rev-vdW-DF2": -2.07, "RPBE": -0.95, "ωB97M-V": -2.72}, {"member": "bare α-Al₂O₃(0001)", "note": "O* + NbF₅ → O–NbF₄* + F*.", "r²SCAN+rVV10": -4.56, "HSE06-D3(BJ)": -4.4, "rev-vdW-DF2": -4.08, "RPBE": -2.84, "ωB97M-V": -4.44}, {"member": "bare α-MoO₃(010)", "note": "O* + NbF₅ → O–NbF₄* + F*. HSE06-D3(BJ) is less sure here. It's to the lowest product that was found, and not the path's own. Its own record lists a doubt.", "r²SCAN+rVV10": -0.19, "HSE06-D3(BJ)": -0.11, "rev-vdW-DF2": 0.06, "RPBE": 0.95, "ωB97M-V": 0.05}, {"member": "bare β-Ga₂O₃(010)", "note": "O* + NbF₅ → O–NbF₄* + F*. In its product 3 of the slab's own bonds to O have also parted. It's on the prepared surface, which can rebuild to a lower form. It's to the lowest product that was found, and not the path's own. Its own record lists a doubt.", "r²SCAN+rVV10": -4.76, "HSE06-D3(BJ)": -4.75, "rev-vdW-DF2": -4.01, "RPBE": -3.01, "ωB97M-V": -4.8}]}]}